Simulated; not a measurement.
{"series": "Thermal ALD on Ni₂Al₃(10-11) from Ni(Me-amd)2", "what_changes": "the co-reactant", "about": "These values are gathered from the members' own records, and the series may have further members that aren't given here. A pair of members is compared in the methods that have both. The methods disagree on it if two put it in opposite orders, each by more than any stated margin, and it's otherwise too close to tell if one is within that margin. Signs are counted likewise. A percentage is null where the mean size is within the margin. Agreement between methods doesn't show that they're right.", "quantities": [{"quantity": "the width of the film's window of self-limited growth up to 400 °C, in K (25 for each temperature in it)", "methods_and_checks": ["Our own mean-field simulations of thermal ALD on one face of the film, every 25 °C from 50 to 650 °C, with rate constants from plane-wave DFT: rev-vdW-DF2's structures and vibrations, and each functional's single points. Doses are 10 Pa of the precursor for 2 s and 100 Pa of each co-reactant for 10 s. optB88-vdW is close kin to rev-vdW-DF2, and RPBE has no dispersion, which can give a molecule a false barrier to landing. The model has only the film's own surface and buries free carbon only where a quantity says so, so it can miss the decomposition that ends a real window. It assumes that by-products never return, so that an uphill cycle can run, that a dose of Si or B limits itself, and that just one layer of a compound film can react in a cycle, and mixes freely. It also assumes that H and a co-reactant's own species don't crowd the precursor's, though in DFT's layers they do. Many windows rest on that, so a note gives rev-vdW-DF2's value with shared crowding where it differs. Each cycle has its own list of steps, whose choice can change a carbon-bearing precursor's growth hundreds of times, and decide whether there is any. A full layer can jam, since a step's products need their whole size in it, which can give a false lack of growth. Growth can be very sensitive to those sizes: making one residue 7% smaller cut one cycle's a hundredfold, and giving fragments that differ only in H their own sizes, in place of one, moved some onsets by over 200 K, in several functionals alike. Growth counts as the film's where it's near its composition, the precursor doesn't go on depositing with its residues, and no one foreign solid stays favoured, with over one atom a nm² of its foreign elements on the face, through all the doses (in unlimited growth, the precursor's) of the last cycle, or of most of the last ones where they swing. One usually is after some dose, so a real film may be impure. Growth doesn't count as self-limited where a longer dose of the precursor, or of a co-reactant with Al or Zn, was found to raise the deposit steeply, to several layers. All four functionals put every checked deposition from a halide, a carbonyl or RuO4 too far uphill, by about half of its enthalpy's mean size, so a lack of growth, or etching, may be false even where they agree. This model missed our pass mark against published processes (70% of each outcome right, and temperatures within 50 K, better than guessing their median and 75% in order). So did an earlier version, whose cases guided its changes. It ran at its own doses, on flat faces, and is fitted to no case, but wasn't built blind to any. Growth counted, self-limited or not, at any temperature that the paper tried, unless one foreign solid stayed favoured. The figures are rev-vdW-DF2's. Its new cases are too few for a pass. Of 6 processes that grew the metal, it grew it in 3, but all of those are just old cases with one more dose. In 6 that grew an oxide or a nitride, it grew no metal, but nothing else either. For 7 precursors, its temperatures of decomposition were a mean 219 K from the published ones (42% of the absolute temperature; +162 K with its sign), or 120 K (23%; +40 K) if their carbon can become graphite, against 85 K for guessing their median. Many of the published ones are only upper bounds, and one is disputed. On the old cases, which are no test of the changes, it grew the metal in 19 of the 24 that did (RPBE in 4, and rev-vdW-DF2 in 2 if every adsorbate crowds every other), and wrongly in 3 of the 11 that didn't. It was off by 78 K (16%; +58 K) in 18 lowest reported temperatures of growth, against 47 K for guessing, and by 267 K (50%; +255 K) in 8 of decomposition, or 126 K (24%; +37 K) with graphite, against 86 K. Temperatures outside 50 to 650 °C count as those ends, and without graphite 9 of the 15 precursors didn't decompose below 650 °C. Most of the processes that grew the metal burn the ligands of Ru, Rh or Ir, and none confirms the model's growth from a chloride, or of a silicide or an aluminide. The model also missed our pass mark on published processes for Co, Cu, Ni, Pt, W and four nitrides, with no silicide or aluminide among them. They were listed beforehand, but the model was then changed after runs on closely related cycles, and a few weren't calculated. In rev-vdW-DF2 it grew the metal in 13 of 15 that did (7 if every adsorbate crowds every other, and 4 in RPBE), though two of those were only a Cu precursor's own decomposition. The count stayed at 13 until more of nitrogen's steps were added, which made it 14, but that came after these results had been seen, so the gain is no test. It grew the metal in just 2 of 12 more that had been set aside as poorer tests. It grew a conducting nitride in 2 of 10 that did, and only from 450 °C. Of 28 that gave an oxide, another nitride or nothing, it wrongly grew the conductor in 11 (4 with that crowding), and nothing in 14. With O₂ or O₃ as the only co-reactant, all 12 processes of Co, Cu, Ni and W really gave oxides, but it gave the metal in 7. It was off by a mean 122 K (23% of the absolute temperature; +89 K with its sign) in 11 lowest reported temperatures of growth, most of all on the nitrides, against 79 K for guessing their median. In 11 temperatures of decomposition, many only bounds and none on Cu or Ni, it was off by 264 K (51%; +264 K), or 135 K (26%; +84 K) with graphite, against 66 K. Those figures count as 650 °C the 2 that didn't grow below that, and the 7 that didn't decompose (1 with graphite)."], "members": [{"member": "Al(C2H5)3", "note": "Any metal from the precursor by itself grows at this compound face's rates, though it would soon cover the face, so such growth may be false. As the precursor lands, a ligand already lets go of much of its hold on the metal, so its binding includes that, and its first barriers aren't those of the whole molecule. Whether a search finds such a form is partly chance, and can make similar precursors' binding differ by over 2 eV. The precursor's carbon has no sink in the model's main runs, so any that stays shuts the face, and limits the growth by assumption. A lack of deposition by the precursor alone, or a window's upper end, is therefore no sign that it's stable. In the other limit, if its carbon can also become graphite with no barrier, which may be too easy, the precursor alone first goes on depositing at 100 °C in rev-vdW-DF2. Only bare C atoms and chains become graphite, so any other fragments can jam the face, and delay that by over 100 K. At 100 °C in RPBE, where no growth is given, Ni starts to deposit within 200 more cycles, though perhaps not as the pure film. A functional was run so long at one temperature at most, so growth may start late at others too. Near or below the simulated amounts of C*, DFT's layers rebuild the face or react, so their saturation is unsure, and a real face may go on reacting.", "rev-vdW-DF2": 0.0, "r²SCAN+rVV10": 0.0, "optB88-vdW": 0.0, "RPBE": 0.0}, {"member": "Al(CH3)2Cl and then H2", "note": "Any metal from the precursor by itself grows at this compound face's rates, though it would soon cover the face, so such growth may be false. As the precursor lands, a ligand already lets go of much of its hold on the metal, so its binding includes that, and its first barriers aren't those of the whole molecule. Whether a search finds such a form is partly chance, and can make similar precursors' binding differ by over 2 eV. The precursor's carbon has no sink in the model's main runs, so any that stays shuts the face, and limits the growth by assumption. A lack of deposition by the precursor alone, or a window's upper end, is therefore no sign that it's stable. In the other limit, if its carbon can also become graphite with no barrier, which may be too easy, the precursor alone first goes on depositing at 100 °C in rev-vdW-DF2. Only bare C atoms and chains become graphite, so any other fragments can jam the face, and delay that by over 100 K. Growth counts as self-limited at 200 to 275 °C in rev-vdW-DF2, though it's unlimited at a lower temperature. Only thresholds tell the two apart, so it may still rise in step with the dose. At 200 °C in r²SCAN+rVV10; 100 °C in RPBE, where no growth is given, Ni starts to deposit within 200 more cycles, though perhaps not as the pure film. A functional was run so long at one temperature at most, so growth may start late at others too. In rev-vdW-DF2 at 325 and 375 to 400 °C a dose converts or removes nearly all of the main solid in the one layer within reach, so with a deeper reach it might go on. Near or below the simulated amounts of C* and N*, DFT's layers rebuild the face or react, so their saturation is unsure, and a real face may go on reacting.", "rev-vdW-DF2": 0.0, "r²SCAN+rVV10": 0.0, "optB88-vdW": 0.0, "RPBE": 0.0}, {"member": "Al(CH3)3", "note": "Any metal from the precursor by itself grows at this compound face's rates, though it would soon cover the face, so such growth may be false. As the precursor lands, a ligand already lets go of much of its hold on the metal, so its binding includes that, and its first barriers aren't those of the whole molecule. Whether a search finds such a form is partly chance, and can make similar precursors' binding differ by over 2 eV. The precursor's carbon has no sink in the model's main runs, so any that stays shuts the face, and limits the growth by assumption. A lack of deposition by the precursor alone, or a window's upper end, is therefore no sign that it's stable. In the other limit, if its carbon can also become graphite with no barrier, which may be too easy, the precursor alone first goes on depositing at 100 °C in rev-vdW-DF2. Only bare C atoms and chains become graphite, so any other fragments can jam the face, and delay that by over 100 K. Growth counts as self-limited at 275 °C in rev-vdW-DF2, though it's unlimited at a lower temperature. Only thresholds tell the two apart, so it may still rise in step with the dose. At 100 °C in RPBE, where no growth is given, Ni starts to deposit within 200 more cycles, though perhaps not as the pure film. A functional was run so long at one temperature at most, so growth may start late at others too. At 250 to 275 °C in rev-vdW-DF2; 325 to 400 °C in r²SCAN+rVV10 the cycles don't settle, but swing, and their mean is given. Such swings need the model's uniform layer, and may not be real. Near or below the simulated amounts of C*, DFT's layers rebuild the face or react, so their saturation is unsure, and a real face may go on reacting.", "rev-vdW-DF2": 0.0, "r²SCAN+rVV10": 0.0, "optB88-vdW": 0.0, "RPBE": 0.0}, {"member": "Al(CH3)3 and then H2", "note": "Any metal from the precursor by itself grows at this compound face's rates, though it would soon cover the face, so such growth may be false. As the precursor lands, a ligand already lets go of much of its hold on the metal, so its binding includes that, and its first barriers aren't those of the whole molecule. Whether a search finds such a form is partly chance, and can make similar precursors' binding differ by over 2 eV. The precursor's carbon has no sink in the model's main runs, so any that stays shuts the face, and limits the growth by assumption. A lack of deposition by the precursor alone, or a window's upper end, is therefore no sign that it's stable. In the other limit, if its carbon can also become graphite with no barrier, which may be too easy, the precursor alone first goes on depositing at 100 °C in rev-vdW-DF2. Only bare C atoms and chains become graphite, so any other fragments can jam the face, and delay that by over 100 K. Growth counts as self-limited at 225 to 350 °C in rev-vdW-DF2, though it's unlimited at a lower temperature. Only thresholds tell the two apart, so it may still rise in step with the dose. At 200 °C in r²SCAN+rVV10; 100 °C in RPBE, where no growth is given, Ni starts to deposit within 200 more cycles, though perhaps not as the pure film. A functional was run so long at one temperature at most, so growth may start late at others too. In rev-vdW-DF2 at 325 and 400 °C a dose converts or removes nearly all of the main solid in the one layer within reach, so with a deeper reach it might go on. Near or below the simulated amounts of C* and N*, DFT's layers rebuild the face or react, so their saturation is unsure, and a real face may go on reacting.", "rev-vdW-DF2": 0.0, "r²SCAN+rVV10": 0.0, "optB88-vdW": 0.0, "RPBE": 0.0}, {"member": "Al(CH3CH(CH2)CH3)3", "note": "Any metal from the precursor by itself grows at this compound face's rates, though it would soon cover the face, so such growth may be false. As the precursor lands, a ligand already lets go of much of its hold on the metal, so its binding includes that, and its first barriers aren't those of the whole molecule. Whether a search finds such a form is partly chance, and can make similar precursors' binding differ by over 2 eV. The precursor's carbon has no sink in the model's main runs, so any that stays shuts the face, and limits the growth by assumption. A lack of deposition by the precursor alone, or a window's upper end, is therefore no sign that it's stable. In the other limit, if its carbon can also become graphite with no barrier, which may be too easy, the precursor alone first goes on depositing at 100 °C in rev-vdW-DF2. Only bare C atoms and chains become graphite, so any other fragments can jam the face, and delay that by over 100 K. At 100 °C in RPBE, where no growth is given, Ni starts to deposit within 200 more cycles, though perhaps not as the pure film. A functional was run so long at one temperature at most, so growth may start late at others too. At 350 °C in r²SCAN+rVV10 the cycles don't settle, but swing, and their mean is given. Such swings need the model's uniform layer, and may not be real. Near or below the simulated amounts of C* and N*, DFT's layers rebuild the face or react, so their saturation is unsure, and a real face may go on reacting.", "rev-vdW-DF2": 0.0, "r²SCAN+rVV10": 0.0, "optB88-vdW": 0.0, "RPBE": 0.0}, {"member": "Al(N(CH3)2)3 and then H2", "note": "Any metal from the precursor by itself grows at this compound face's rates, though it would soon cover the face, so such growth may be false. As the precursor lands, a ligand already lets go of much of its hold on the metal, so its binding includes that, and its first barriers aren't those of the whole molecule. Whether a search finds such a form is partly chance, and can make similar precursors' binding differ by over 2 eV. The precursor's carbon has no sink in the model's main runs, so any that stays shuts the face, and limits the growth by assumption. A lack of deposition by the precursor alone, or a window's upper end, is therefore no sign that it's stable. In the other limit, if its carbon can also become graphite with no barrier, which may be too easy, the precursor alone first goes on depositing at 100 °C in rev-vdW-DF2. Only bare C atoms and chains become graphite, so any other fragments can jam the face, and delay that by over 100 K. At 225 °C in r²SCAN+rVV10, where no growth is given, Ni starts to deposit within 200 more cycles, though perhaps not as the pure film. A functional was run so long at one temperature at most, so growth may start late at others too. Near or below the simulated amounts of C* and N*, DFT's layers rebuild the face or react, so their saturation is unsure, and a real face may go on reacting.", "rev-vdW-DF2": 0.0, "r²SCAN+rVV10": 0.0, "optB88-vdW": 0.0, "RPBE": 0.0}, {"member": "AlCl3 and then H2", "note": "Any metal from the precursor by itself grows at this compound face's rates, though it would soon cover the face, so such growth may be false. As the precursor lands, a ligand already lets go of much of its hold on the metal, so its binding includes that, and its first barriers aren't those of the whole molecule. Whether a search finds such a form is partly chance, and can make similar precursors' binding differ by over 2 eV. The precursor's carbon has no sink in the model's main runs, so any that stays shuts the face, and limits the growth by assumption. A lack of deposition by the precursor alone, or a window's upper end, is therefore no sign that it's stable. In the other limit, if its carbon can also become graphite with no barrier, which may be too easy, the precursor alone first goes on depositing at 100 °C in rev-vdW-DF2. Only bare C atoms and chains become graphite, so any other fragments can jam the face, and delay that by over 100 K. Growth counts as self-limited at 225 to 300 °C in rev-vdW-DF2; 400 to 475 °C in RPBE, though it's unlimited at a lower temperature. Only thresholds tell the two apart, so it may still rise in step with the dose. At 100 °C in RPBE, where no growth is given, Ni starts to deposit within 200 more cycles, though perhaps not as the pure film. A functional was run so long at one temperature at most, so growth may start late at others too. Near or below the simulated amounts of C* and N*, DFT's layers rebuild the face or react, so their saturation is unsure, and a real face may go on reacting.", "rev-vdW-DF2": 0.0, "r²SCAN+rVV10": 0.0, "optB88-vdW": 0.0, "RPBE": 0.0}, {"member": "AlH(CH3)2", "note": "Any metal from the precursor by itself grows at this compound face's rates, though it would soon cover the face, so such growth may be false. As the precursor lands, a ligand already lets go of much of its hold on the metal, so its binding includes that, and its first barriers aren't those of the whole molecule. Whether a search finds such a form is partly chance, and can make similar precursors' binding differ by over 2 eV. The precursor's carbon has no sink in the model's main runs, so any that stays shuts the face, and limits the growth by assumption. A lack of deposition by the precursor alone, or a window's upper end, is therefore no sign that it's stable. In the other limit, if its carbon can also become graphite with no barrier, which may be too easy, the precursor alone first goes on depositing at 100 °C in rev-vdW-DF2. Only bare C atoms and chains become graphite, so any other fragments can jam the face, and delay that by over 100 K. At 225 °C in rev-vdW-DF2; 75 and 225 °C in optB88-vdW the cycles don't settle, but swing, and their mean is given. Such swings need the model's uniform layer, and may not be real. In rev-vdW-DF2 at 75 to 150, 225 to 275 and 325 to 400 °C a dose converts or removes nearly all of the main solid in the one layer within reach, so with a deeper reach it might go on. Near or below the simulated amounts of C* and N*, DFT's layers rebuild the face or react, so their saturation is unsure, and a real face may go on reacting.", "rev-vdW-DF2": 0.0, "r²SCAN+rVV10": 0.0, "optB88-vdW": 0.0, "RPBE": 0.0}, {"member": "AlH3(N(CH3)3)", "note": "Any metal from the precursor by itself grows at this compound face's rates, though it would soon cover the face, so such growth may be false. As the precursor lands, a ligand already lets go of much of its hold on the metal, so its binding includes that, and its first barriers aren't those of the whole molecule. Whether a search finds such a form is partly chance, and can make similar precursors' binding differ by over 2 eV. The precursor's carbon has no sink in the model's main runs, so any that stays shuts the face, and limits the growth by assumption. A lack of deposition by the precursor alone, or a window's upper end, is therefore no sign that it's stable. In the other limit, if its carbon can also become graphite with no barrier, which may be too easy, the precursor alone first goes on depositing at 100 °C in rev-vdW-DF2. Only bare C atoms and chains become graphite, so any other fragments can jam the face, and delay that by over 100 K. In rev-vdW-DF2 at 75 and 125 to 250 °C a dose converts or removes nearly all of the main solid in the one layer within reach, so with a deeper reach it might go on. Near or below the simulated amounts of C* and N*, DFT's layers rebuild the face or react, so their saturation is unsure, and a real face may go on reacting.", "rev-vdW-DF2": 0.0, "r²SCAN+rVV10": 0.0, "optB88-vdW": 0.0, "RPBE": 0.0}, {"member": "AlI3 and then H2", "note": "Any metal from the precursor by itself grows at this compound face's rates, though it would soon cover the face, so such growth may be false. As the precursor lands, a ligand already lets go of much of its hold on the metal, so its binding includes that, and its first barriers aren't those of the whole molecule. Whether a search finds such a form is partly chance, and can make similar precursors' binding differ by over 2 eV. The precursor's carbon has no sink in the model's main runs, so any that stays shuts the face, and limits the growth by assumption. A lack of deposition by the precursor alone, or a window's upper end, is therefore no sign that it's stable. In the other limit, if its carbon can also become graphite with no barrier, which may be too easy, the precursor alone first goes on depositing at 100 °C in rev-vdW-DF2. Only bare C atoms and chains become graphite, so any other fragments can jam the face, and delay that by over 100 K. Growth counts as self-limited at 225 to 300, 400 and 575 to 650 °C in rev-vdW-DF2, though it's unlimited at a lower temperature. Only thresholds tell the two apart, so it may still rise in step with the dose. At 100 °C in RPBE, where no growth is given, Ni starts to deposit within 200 more cycles, though perhaps not as the pure film. A functional was run so long at one temperature at most, so growth may start late at others too. Near or below the simulated amounts of C* and N*, DFT's layers rebuild the face or react, so their saturation is unsure, and a real face may go on reacting.", "rev-vdW-DF2": 0.0, "r²SCAN+rVV10": 0.0, "optB88-vdW": 0.0, "RPBE": 0.0}], "agreement": {"margin": 25.0, "all methods but RPBE": {"on_each_member's_sign": {"agree": 0, "disagree": 0, "too_close_to_tell": 10}, "on_each_pair's_order": {"agree": 0, "disagree": 0, "too_close_to_tell": 45}}, "all methods": {"on_each_member's_sign": {"agree": 0, "disagree": 0, "too_close_to_tell": 10}, "on_each_pair's_order": {"agree": 0, "disagree": 0, "too_close_to_tell": 45}}, "r²SCAN+rVV10 against rev-vdW-DF2": {"on_each_member's_sign": {"agree": 0, "disagree": 0, "too_close_to_tell": 10}, "on_each_pair's_order": {"agree": 0, "disagree": 0, "too_close_to_tell": 45}, "mean_difference": 0.0, "mean_absolute_difference_as_percent_of_the_mean_size": null, "mean_absolute_difference_in_changes_between_members_as_percent_of_their_mean_size": null}, "optB88-vdW against rev-vdW-DF2": {"on_each_member's_sign": {"agree": 0, "disagree": 0, "too_close_to_tell": 10}, "on_each_pair's_order": {"agree": 0, "disagree": 0, "too_close_to_tell": 45}, "mean_difference": 0.0, "mean_absolute_difference_as_percent_of_the_mean_size": null, "mean_absolute_difference_in_changes_between_members_as_percent_of_their_mean_size": null}, "RPBE against rev-vdW-DF2": {"on_each_member's_sign": {"agree": 0, "disagree": 0, "too_close_to_tell": 10}, "on_each_pair's_order": {"agree": 0, "disagree": 0, "too_close_to_tell": 45}, "mean_difference": 0.0, "mean_absolute_difference_as_percent_of_the_mean_size": null, "mean_absolute_difference_in_changes_between_members_as_percent_of_their_mean_size": null}}}]}